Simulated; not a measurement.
{"property": "how strain changes a point defect's energies", "host": "α-quartz", "formula": "SiO2", "defect": "B on a site of Si paired with Mg on a site of Si", "symbol": "B_Si–Mg_Si", "method": "Plane-wave PAW DFT, in a supercell of 144 sites with one k-point away from Γ, Gaussian smearing of 0.01 eV and no symmetry, at 0 K and without vibrations, dispersion or spin–orbit coupling. Each charge starts from its own lowest site, structure and spin, which a search of many sites, rebonded shapes and random moves had found in r²SCAN and HSE06, without strain and with an older build. HSE06 relaxed the atoms to 0.005 eV/Å without strain, and to 0.01 at each strain of the series. DD-r²SCAN and r²SCAN each moved the atoms again, without strain. Each method has its own lattice and elastic constants, and its cutoff's middle is 510 eV in HSE06, 570 eV in DD-r²SCAN and 570 eV in r²SCAN. DD-r²SCAN is a dielectric-dependent global hybrid on r²SCAN, whose 41.7% of exact exchange is the inverse of r²SCAN's optical permittivity. G₀W₀ gives only the slope of the host's gap, on r²SCAN's orbitals and lattice and among 4×4×2 k-points, and warned that its gap or screening isn't converged. Each relaxed cell was searched for lower electronic states, with an open shell's net spin held. A strained one starts from the unstrained structure and magnetic order, so another form may come lower under strain. Dipoles come from the stress less the perfect supercell's, averaged over the defect's own symmetry. Charged formation energies have Kumagai and Oba's correction, with r²SCAN's static permittivity and its slope in the strain. Their dipoles take the band edge's own slope, in place of the program's estimated offset.", "known_error": "Against measurements, and as a share of their mean size, HSE06 missed the volumes of 12 dopants in Si, Ge, GaAs and diamond by 20% on average, the pressure shifts of 16 levels in Si, Ge, GaAs and InP by 19%, and the traceless dipoles of 6 defects in Si and diamond by 26%, with every clear sign right. Most of those levels' shifts are largely the band's own. No other host was checked, and so no oxide or nitride.", "definitions": "Strain and stress are positive in tension. The conventional cell's a lies along x and its b in the plane of x and y, and tensors are listed as xx, yy, zz, yz, xz and xy. The elastic dipole is minus the formation energy's slope in the strain, with the atoms' chemical potentials fixed. The relaxation volume is that energy's slope in the pressure, where 1 Å³ is 6.24 meV/GPa. It's the crystal's change of volume at a fixed number of sites. An atom's listed neighbours are only its nearest, and may leave out bonds that are over about a tenth longer. A charged defect's values depend on where its electrons go, and have the Fermi level tied to the valence band's top unless they name the conduction band. Where a strain splits either edge, dipoles and slopes take its mean, while the series takes the highest valence state and the lowest conduction one. Under biaxial strain the crystal is a film on the named plane with a free face, and under uniaxial stress a bar along the named direction with free sides, both by linear elasticity. Slopes are for the printed orientation under each equivalent plane or direction. The series takes at each sign the one that lowers the energy most, as if the defect could turn. Each charge is oriented and turned by itself, so the difference of two charges' printed slopes needn't be a level's. The values hold only for the printed form and its copies under the host's symmetry. Any form on an unlike site or along an unlike bond wasn't strained, though it can lie close in energy and have slopes of the other sign.", "notes": ["In this host relaxation volumes, and the slopes that follow from them, can depend on the supercell's size. In r²SCAN a larger supercell changed 5 of 14 tested states' relaxation volumes in this host by 12 to 26%.", "A charged state's volume from the pressure series' energies is rough in this host. A level that involves a strongly relaxed state can depend on the cell. ", "By the search it can also take the charge -3 and +2, at which it wasn't strained.", "All the methods share a supercell and k-point that needn't have the host's symmetry. Where an unpaired electron has nearly equal orbitals to choose from, that can pick one or turn the dipole.", "In HSE06 the relaxation volume of the charge -2 is 7.4 Å³ by the energies at the two pressures, against 5.5 by the stress, so it's unsure or changes quickly with the volume."], "host_crystal": {"space_group": "P3_221", "a_b_c_Å": {"HSE06": [4.982, 4.982, 5.467], "DD-r²SCAN": [4.904, 4.904, 5.392], "r²SCAN": [4.919, 4.919, 5.416]}, "volume_per_atom_Å3": {"HSE06": 13.06, "DD-r²SCAN": 12.48, "r²SCAN": 12.61}, "bulk_modulus_GPa": {"HSE06": 32, "DD-r²SCAN": 36, "r²SCAN": 38}, "elastic_constants_in_HSE06_GPa": {"C11": 87, "C12": -3, "C13": 7, "C14": 20, "C24": -20, "C33": 94, "C44": 55, "C56": 20, "C66": 45}, "band_gap_eV": {"HSE06": 7.7, "DD-r²SCAN": 10.63, "r²SCAN": 6.61}, "gap_under_pressure_meV_per_GPa": {"HSE06": 105.0, "DD-r²SCAN": 129.0, "r²SCAN": 93.1, "G₀W₀": 77.2}, "dipole_to_add_per_unit_charge_for_the_conduction_band_in_HSE06_eV": [3.5, 3.5, 3.0, 0.0, 0.0, 0.0]}, "states": [{"charge": 0, "net_spin_μB": 1, "structure_in_HSE06": {"point_group_within_0.04_Å": "1", "in_words": "One B has 3 O at 1.36 to 1.38 Å, and lies 0.61 Å from a site of Si, which in the perfect crystal has 4 neighbours at a mean 1.61 Å. One Mg lies between the sites, with 2 O at 1.81 to 1.84 Å, 1 O at 2.13 Å and 1 O at 2.37 Å. One O lies between the sites, with 1 O at 1.31 Å. A site of Si, which in the perfect crystal has 4 neighbours at a mean 1.61 Å, is empty, with 1 O at 1.56 Å, 1 O at 1.89 Å and 1 O at 2.05 Å from its middle. A site of O, which in the perfect crystal has 2 neighbours at a mean 1.61 Å, is empty, with 1 B at 2.23 Å from its middle. The host's other largest moves are O by 0.48 Å, O by 0.47 Å, O by 0.34 Å and O by 0.33 Å. The largest moments, in μB, are 0.61 on O and 0.34 on O.", "nearest_atoms_Å": ["B 1.80 -0.53 1.56", "Mg -1.13 0.85 0.11", "O 0.04 -0.56 -0.98", "O 2.72 -0.65 0.56", "O -0.84 -1.30 -1.62", "O 1.62 0.66 2.24", "O 0.99 -1.59 1.83", "O -1.64 1.70 -1.41", "O -2.13 -0.45 0.93", "O -1.71 2.49 1.73", "O -3.70 3.22 -1.94", "O -1.85 2.74 -3.80"]}, "Bader_charges_and_volumes_in_HSE06": "B +2.44 e and 1.5 Å³; Mg +1.77 e and 6.0 Å³; O -0.27 e and 14.7 Å³; the perfect host's O -1.68 e and 18.2 Å³; the perfect host's Si +3.35 e and 2.7 Å³", "elastic_dipole_eV": {"HSE06": [-0.3, 0.2, -0.8, -5.0, -0.2, -5.9], "DD-r²SCAN": [-1.0, 1.1, -0.8, -5.0, -1.1, -5.6], "r²SCAN": [-0.8, 1.7, -0.5, -4.8, -1.3, -5.1]}, "relaxation_volume_Å3": {"HSE06": -1.3, "DD-r²SCAN": -0.8, "r²SCAN": 0.8}, "slopes_of_the_formation_energy": {"meV_per_%_of_biaxial_strain": {"(0 0 1)": {"HSE06": -1, "DD-r²SCAN": -3, "r²SCAN": -10}}, "meV_per_%_of_strain_under_uniaxial_stress": {"[1 0 0]": {"HSE06": -17, "DD-r²SCAN": -10, "r²SCAN": -7}, "[1 1 0]": {"HSE06": 61, "DD-r²SCAN": 55, "r²SCAN": 45}, "[0 1 0]": {"HSE06": -45, "DD-r²SCAN": -49, "r²SCAN": -50}}}}, {"charge": -1, "net_spin_μB": 0, "structure_in_HSE06": {"point_group_within_0.1_Å": "1", "in_words": "One B has 3 O at 1.36 to 1.37 Å, and lies 0.61 Å from a site of Si, which in the perfect crystal has 4 neighbours at a mean 1.61 Å. One Mg has 4 O at 1.83 to 2.01 Å, and lies 0.29 Å from a site of Si, which in the perfect crystal has 4 neighbours at a mean 1.61 Å. One O lies between the sites, with 1 O at 1.53 Å, 1 Si at 1.82 Å and 1 Mg at 1.93 Å. A site of O, which in the perfect crystal has 2 neighbours at a mean 1.61 Å, is empty, with 1 Mg at 1.72 Å and 1 B at 2.22 Å from its middle. The host's other largest moves are O by 0.47 Å, O by 0.46 Å and O by 0.39 Å.", "nearest_atoms_Å": ["B 1.57 -0.30 1.68", "O -0.09 -0.59 -1.32", "Mg -1.54 0.31 -0.42", "O 2.45 -0.42 0.65", "O 1.46 0.85 2.42", "O 0.76 -1.36 1.96", "O -1.44 -1.13 -1.82", "Si -0.19 -2.10 -2.33", "O -2.00 1.90 -1.20", "O -2.38 -0.34 1.07", "O -3.95 3.48 -1.86"]}, "Bader_charges_and_volumes_in_HSE06": "B +2.45 e and 1.6 Å³; Mg +1.76 e and 5.5 Å³; O -0.83 e and 15.8 Å³", "elastic_dipole_eV": {"HSE06": [1.7, 5.3, 3.6, -3.0, -2.8, -6.2], "DD-r²SCAN": [1.6, 6.2, 4.2, -3.5, -4.0, -5.8], "r²SCAN": [1.8, 6.5, 4.4, -3.7, -4.0, -5.2]}, "relaxation_volume_Å3": {"HSE06": 17.7, "DD-r²SCAN": 17.7, "r²SCAN": 17.6}, "relaxation_volume_with_the_Fermi_level_at_the_conduction_band_Å3": {"HSE06": 0.9, "DD-r²SCAN": -3.0, "r²SCAN": 2.7}, "slopes_of_the_formation_energy": {"meV_per_%_of_biaxial_strain": {"(0 0 1)": {"HSE06": -64, "DD-r²SCAN": -72, "r²SCAN": -72}}, "meV_per_%_of_strain_under_uniaxial_stress": {"[1 0 0]": {"HSE06": -24, "DD-r²SCAN": -18, "r²SCAN": -16}, "[1 1 0]": {"HSE06": 13, "DD-r²SCAN": 6, "r²SCAN": 3}, "[0 1 0]": {"HSE06": -82, "DD-r²SCAN": -79, "r²SCAN": -77}}}}, {"charge": -2, "net_spin_μB": 1, "structure_in_HSE06": {"point_group_within_0.04_Å": "1", "in_words": "One Mg has 4 O at 1.87 to 2.02 Å, and lies 0.17 Å from a site of Si, which in the perfect crystal has 4 neighbours at a mean 1.61 Å. One B has 4 O at 1.45 to 1.47 Å, and lies 0.25 Å from a site of Si, which in the perfect crystal has 4 neighbours at a mean 1.61 Å. The host's other largest moves are O by 0.54 Å, O by 0.43 Å and O by 0.32 Å. The largest moments, in μB, are 0.83 on O.", "nearest_atoms_Å": ["Mg 0.47 -1.24 -0.95", "B -0.53 1.21 0.95", "O -0.93 2.45 0.29", "O 0.83 1.32 1.43", "O -1.40 0.76 2.02", "O -0.69 0.18 -0.10", "O 1.56 -1.89 0.42", "O 1.48 -0.51 -2.35", "O -0.69 -2.56 -1.64"]}, "Bader_charges_and_volumes_in_HSE06": "Mg +1.76 e and 5.0 Å³; B +2.46 e and 1.1 Å³", "elastic_dipole_eV": {"HSE06": [-3.0, 6.2, -0.1, -0.9, 1.1, 1.4], "DD-r²SCAN": [-2.5, 6.2, -0.2, -1.2, 1.2, 1.0], "r²SCAN": [-2.3, 5.8, -0.2, -1.1, 1.3, 1.1]}, "relaxation_volume_Å3": {"HSE06": 5.5, "DD-r²SCAN": 5.6, "r²SCAN": 5.1}, "relaxation_volume_with_the_Fermi_level_at_the_conduction_band_Å3": {"HSE06": -28.2, "DD-r²SCAN": -35.7, "r²SCAN": -24.7}, "slopes_of_the_formation_energy": {"meV_per_%_of_biaxial_strain": {"(0 0 1)": {"HSE06": -32, "DD-r²SCAN": -37, "r²SCAN": -36}}, "meV_per_%_of_strain_under_uniaxial_stress": {"[1 0 0]": {"HSE06": 29, "DD-r²SCAN": 29, "r²SCAN": 28}, "[1 1 0]": {"HSE06": -46, "DD-r²SCAN": -44, "r²SCAN": -44}, "[0 1 0]": {"HSE06": -29, "DD-r²SCAN": -32, "r²SCAN": -29}}}}], "levels": [{"transition": "(0/-1)", "above_the_valence_band_eV": {"HSE06": 3.14, "DD-r²SCAN": 5.0, "r²SCAN": 2.35}, "growth_of_its_distance_from_the_valence_band_meV_per_GPa": {"HSE06": 119, "DD-r²SCAN": 115, "r²SCAN": 105}, "growth_of_its_distance_from_the_conduction_band_meV_per_GPa": {"HSE06": -14, "DD-r²SCAN": 14, "r²SCAN": -12}}, {"transition": "(-1/-2)", "above_the_valence_band_eV": {"HSE06": 3.46, "DD-r²SCAN": 4.78, "r²SCAN": 2.38}, "growth_of_its_distance_from_the_valence_band_meV_per_GPa": {"HSE06": -76, "DD-r²SCAN": -76, "r²SCAN": -78}, "growth_of_its_distance_from_the_conduction_band_meV_per_GPa": {"HSE06": 181, "DD-r²SCAN": 204, "r²SCAN": 171}}], "series_in_HSE06": {"hydrostatic_pressure": {"volume_change_%": [-1.5, 0.0, 1.5], "pressure_GPa": [0.52, 0.0, -0.45], "band_gap_eV": [7.754, 7.702, 7.649], "charge_0": {"change_in_formation_energy_meV": [-3, 0, 6], "mean_distance_from_B_to_its_3_nearest_O_Å": [1.365, 1.366, 1.367], "mean_distance_from_Mg_to_its_2_nearest_O_Å": [1.829, 1.827, 1.825]}, "charge_-1": {"change_in_formation_energy_meV": [55, 0, -54], "mean_distance_from_B_to_its_3_nearest_O_Å": [1.363, 1.364, 1.365], "mean_distance_from_Mg_to_its_4_nearest_O_Å": [1.9, 1.901, 1.901]}, "charge_-2": {"change_in_formation_energy_meV": [20, 0, -25], "mean_distance_from_Mg_to_its_4_nearest_O_Å": [1.911, 1.912, 1.913], "mean_distance_from_B_to_its_4_nearest_O_Å": [1.458, 1.458, 1.459]}, "(0/-1)_above_the_valence_band_eV": [3.195, 3.137, 3.077], "(-1/-2)_above_the_valence_band_eV": [3.429, 3.465, 3.494]}, "biaxial_strain_on_(0 0 1)": {"strain_%": [-2.0, -1.0, 0.0, 1.0, 2.0], "stress_GPa": [-1.82, -0.88, 0.0, 0.78, 1.53], "volume_change_per_unit_strain": 1.85, "band_gap_eV": [7.834, 7.768, 7.702, 7.633, 7.55], "rise_of_the_valence_top_beyond_its_mean_slope_meV": [-1, -1, 0, 4, 21], "charge_0": {"change_in_formation_energy_meV": [-3, 0, 0, 0, 8], "mean_distance_from_B_to_its_3_nearest_O_Å": [1.364, 1.365, 1.366, 1.367, 1.368], "mean_distance_from_Mg_to_its_2_nearest_O_Å": [1.831, 1.829, 1.827, 1.824, 1.82]}, "charge_-1": {"change_in_formation_energy_meV": [122, 63, 0, -69, -143], "mean_distance_from_B_to_its_3_nearest_O_Å": [1.362, 1.363, 1.364, 1.365, 1.366], "mean_distance_from_Mg_to_its_4_nearest_O_Å": [1.9, 1.9, 1.901, 1.902, 1.903]}, "charge_-2": {"change_in_formation_energy_meV": [60, 33, 0, -45, -122], "mean_distance_from_Mg_to_its_4_nearest_O_Å": [1.909, 1.911, 1.912, 1.913, 1.913], "mean_distance_from_B_to_its_4_nearest_O_Å": [1.456, 1.457, 1.458, 1.46, 1.461]}, "(0/-1)_above_the_valence_band_eV": [3.263, 3.201, 3.137, 3.068, 2.987], "(-1/-2)_above_the_valence_band_eV": [3.402, 3.434, 3.465, 3.488, 3.485]}, "uniaxial_stress_along_[1 0 0]_unless_another_is_named": {"strain_%": [-1.0, 0.0, 1.0], "stress_GPa": [-0.8, 0.0, 0.8], "volume_change_per_unit_strain": 0.89, "band_gap_eV": [7.733, 7.702, 7.657], "rise_of_the_valence_top_beyond_its_mean_slope_meV": [0, 0, 13], "charge_0": {"direction": ["[1 1 0]", null, "[0 1 0]"], "change_in_formation_energy_meV": [-57, 0, -46], "mean_distance_from_B_to_its_3_nearest_O_Å": [1.365, 1.366, 1.366], "mean_distance_from_Mg_to_its_2_nearest_O_Å": [1.828, 1.827, 1.825]}, "charge_-1": {"direction": ["[1 1 0]", null, "[0 1 0]"], "change_in_formation_energy_meV": [-8, 0, -100], "mean_distance_from_B_to_its_3_nearest_O_Å": [1.363, 1.364, 1.364], "mean_distance_from_Mg_to_its_4_nearest_O_Å": [1.901, 1.901, 1.903]}, "charge_-2": {"direction": ["[1 0 0]", null, "[1 1 0]"], "change_in_formation_energy_meV": [-25, 0, -78], "mean_distance_from_Mg_to_its_4_nearest_O_Å": [1.913, 1.912, 1.912], "mean_distance_from_B_to_its_4_nearest_O_Å": [1.458, 1.458, 1.459]}, "(0/-1)_above_the_valence_band_eV": [3.186, 3.137, 3.084], "(-1/-2)_above_the_valence_band_eV": [3.448, 3.465, 3.487]}}, "run_times": ["HSE06 relaxation and search for lower states of the perfect supercell, in the DFT code (144 atoms): 24 s on one H200.", "HSE06 relaxation and search for lower states, in the DFT code, 3 runs (144 atoms): 27 to 31 s each on one H100.", "HSE06 relaxations and searches for lower states under strain of the perfect supercell, in the DFT code, 2 runs (144 atoms): 36 to 37 s each on one H100.", "HSE06 relaxations and searches for lower states under strain of the perfect supercell, in the DFT code, 3 runs (144 atoms): 38 to 68 s each on one H200.", "HSE06 relaxations and searches for lower states under strain, in the DFT code, 3 runs (144 atoms): 174 to 188 s each on one H100.", "DD-r²SCAN relaxation and search for lower states of the perfect supercell, in the DFT code (144 atoms): 47 s on one H200.", "DD-r²SCAN relaxation and search for lower states, in the DFT code, 3 runs (144 atoms): 42 to 50 s each on one H100.", "r²SCAN relaxation and search for lower states of the perfect supercell, in the DFT code (144 atoms): 97 s on 8 vCPUs (AMD EPYC).", "r²SCAN relaxation and search for lower states, in the DFT code, 3 runs (144 atoms): 135 to 289 s each on 8 vCPUs (AMD EPYC 9755)."]}